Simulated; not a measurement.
{"subject": "a clean grain boundary", "material": "Si (diamond)", "boundary": "Σ19 (331)[1-10] symmetric tilt boundary", "method": "Plane-wave PAW DFT in our DFT code, at 0 K, without vibrations or spin–orbit coupling. The cell is a periodic bicrystal of 52 atoms, with two equivalent boundaries about 16 Å apart. r²SCAN relaxed its atoms (to 0.01 eV/Å, from a shaken start in place of the program's test for saddles) and its third vector, with the other two held at r²SCAN's bulk lattice. The boundary's energy is the bicrystal's excess over the perfect crystal, on the same k-points in the plane. The work of separation is the energy to part one boundary into two faces in the same repeat, so it has no plastic work and no larger reconstruction. The faces are as the cut leaves them, and may keep part of the boundary. r²SCAN relaxed the faces on a coarser mesh, and their energy is on the bicrystal's. The values in HSE06 and PBEsol are single points on r²SCAN's structures, scaled evenly to each method's own bulk volume. The bicrystal's mesh has 12 k-points (9 in HSE06), a Gaussian smearing of 0.01 eV is extrapolated to none, and the smooth cutoff's middle is 450 eV in r²SCAN, 300 eV in HSE06 and 450 eV in PBEsol. The search for lower electronic states was on for these energies.", "search": "Potentials only proposed the structures. 798 trials, many with annealing, varied the grains' slide and the boundary's number of atoms, in repeats of up to 4 coincidence cells. Most ran on Tersoff's and Kumagai's potentials for silicon, scaled to this lattice, and the learned potential PET-MAD ranked the best. The first two searches, which were independent, ended on the same energy. No other form came close on the potential, and r²SCAN relaxed this one. The cut is the weakest that the potential found among 23 flat and wavy ones, with the two weakest compared in r²SCAN.", "lab_check": "Our energies of semiconductors' boundaries have no lab check, as we found no usable measurement in Si or Ge.", "our_tests": "These are of samples from all our crystals. Of 62 boundaries searched again, about three times as long and from other seeds, 4 fell by 3 to 5% in energy and no other by over 1%. In 30, grains 1.7 times as thick changed the energy by 1.3% on average (at most 6.5%), and the excess volume by 0.03 Å (10% of its mean). Relaxing 13 again, with no symmetry and the program's own tolerances and test for saddles, left 12 within 0.5%, while one grain of the other transformed. On six, VASP's r²SCAN was within 3% of our DFT code's in the work of separation, and in the energy within 4%, or 0.003 J/m² for a twin of 0.02.", "doubts": ["Its work of separation is an upper bound, as a larger repeat or a further search may find a weaker cut."], "geometry": {"relation": "The upper grain is the lower one turned by 180° about the boundary's normal.", "disorientation_deg": 26.5, "lower_grain's_directions": {"x": "[1-10]", "y": "[11-6]"}, "r²SCAN_lattice_constants_A": [5.444, 5.444, 5.444], "in_series": ["symmetric tilt about [1-10], at 153.5° (the tilt angle, which is 0° on (001))"]}, "boundary_energy_J_m2": {"r²SCAN": 0.342, "HSE06": 0.335, "PBEsol": 0.289}, "work_of_separation_J_m2": {"r²SCAN": 3.09, "HSE06": 3.15, "PBEsol": 3.06}, "agreement": "The methods agree on the sign of the boundary's energy, and span 15% of r²SCAN's value. The methods agree on the sign of the work of separation, and span 3% of r²SCAN's value.", "in_the_RPA": {"method": "The RPA on r²SCAN's orbitals, structure and lattice, with a screening cutoff of 400 eV, beside r²SCAN on the same coarse mesh. Its convergence wasn't tested.", "no_result": "It ran out of memory."}, "r²SCAN_form": {"about": "A bond joins atoms within 2.95 Å. An atom is disturbed if its nearest shells, of twelve or more atoms, lie, as a root mean square, over a tenth of the shortest bond from their places in either grain. A hole's radius is the distance from its middle to the nearest nucleus. Counts are for one boundary.", "excess_volume_A3_per_A2": 0.04, "repeat_in_coincidence_cells": 1, "repeat's_area_A2": 32.3, "the_boundary's_plane_is": "a mirror", "disturbed_atoms_per_nm2": 31.0, "net_bonds_missing_per_nm2": 0.0, "bonds_cut_in_separation_per_nm2": 9.3, "shortest_distances_A": {"bicrystal": {"Si–Si": 2.29}, "bulk": {"Si–Si": 2.36}}, "roomiest_hole's_radius_A": {"bicrystal": 2.69, "bulk": 2.36}}, "r²SCAN_sites": {"about": "The 8 most disturbed of the boundary's unlike sites, and then the bulk's.", "columns": ["element", "height_over_the_boundary_A", "in_each_repeat", "bonds", "shortest_bond_A", "mean_bond_A", "voronoi_volume_A3"], "rows": [["Si", 0.0, 1, 4, 2.32, 2.33, 19.4], ["Si", 0.0, 1, 4, 2.34, 2.38, 21.9], ["Si", 1.19, 2, 4, 2.34, 2.36, 20.9], ["Si", 1.65, 2, 4, 2.29, 2.33, 19.1], ["Si", 2.2, 2, 4, 2.36, 2.38, 20.8], ["Si", 2.6, 2, 4, 2.34, 2.36, 20.4], ["Si", 3.75, 2, 4, 2.29, 2.33, 19.6], ["Si", 3.9, 2, 4, 2.35, 2.37, 20.3], ["Si", "bulk", null, 4, 2.36, 2.36, 20.2]]}, "band_edges_eV": {"about": "The bicrystal's levels are of its sampled k-points alone, which can miss their extremes by tenths of an eV, and a level within about 0.05 eV of an edge can't be told from it. The grains' edges are the perfect crystal's, aligned by the potentials at the atoms in their middles, and where the grains differ, the edge nearer to midgap is taken, and their offset alone narrows the cell's gap. A level beyond its edge, or a gap wider than the crystal's, comes from that sampling or the thin grains, and means only that no level was found in the gap there.", "r²SCAN": {"gap": 0.81, "the_perfect_crystal's_gap": 0.8, "highest_filled_level_over_the_valence_edge": -0.04, "lowest_empty_level_over_the_conduction_edge": -0.03}, "HSE06": {"gap": 1.17, "the_perfect_crystal's_gap": 1.14, "highest_filled_level_over_the_valence_edge": -0.04, "lowest_empty_level_over_the_conduction_edge": -0.01}, "PBEsol": {"gap": 0.54, "the_perfect_crystal's_gap": 0.49, "highest_filled_level_over_the_valence_edge": -0.04, "lowest_empty_level_over_the_conduction_edge": 0.01}}, "r²SCAN_structure": {"about": "The relaxed bicrystal, in Cartesian Å. One boundary lies at z = 16.27, and the other at about 0.", "cell": [[3.85, 0.0, 0.0], [-1.925, 8.39, 0.0], [0.0, 0.0, 32.549]], "atoms": ["Si 1.92 5.89 0.00", "Si 0.00 4.56 0.00", "Si 1.92 0.40 1.19", "Si 1.92 7.52 1.65", "Si 0.00 3.56 2.20", "Si 1.92 2.26 2.60", "Si 1.92 6.59 3.75", "Si 0.00 5.25 3.90", "Si 1.92 1.35 4.82", "Si 0.00 0.04 5.19", "Si 0.00 4.38 6.10", "Si 1.92 3.07 6.44", "Si 1.92 7.53 7.35", "Si 0.00 6.19 7.63", "Si 1.92 2.20 8.64", "Si 0.00 0.86 8.93", "Si 0.00 5.32 9.83", "Si 1.92 4.01 10.17", "Si 1.92 8.35 11.09", "Si 0.00 7.04 11.46", "Si 1.92 3.14 12.37", "Si 0.00 1.80 12.53", "Si 0.00 6.13 13.67", "Si 1.92 4.83 14.07", "Si 0.00 0.87 14.62", "Si 0.00 7.99 15.09", "Si 0.00 2.50 16.27", "Si 1.92 3.83 16.27", "Si 0.00 7.99 17.46", "Si 0.00 0.87 17.92", "Si 1.92 4.83 18.48", "Si 0.00 6.13 18.88", "Si 0.00 1.80 20.02", "Si 1.92 3.14 20.18", "Si 0.00 7.04 21.09", "Si 1.92 8.35 21.46", "Si 1.92 4.01 22.38", "Si 0.00 5.32 22.72", "Si 0.00 0.86 23.62", "Si 1.92 2.20 23.91", "Si 0.00 6.19 24.92", "Si 1.92 7.53 25.20", "Si 1.92 3.07 26.11", "Si 0.00 4.38 26.45", "Si 0.00 0.04 27.36", "Si 1.92 1.35 27.73", "Si 0.00 5.25 28.65", "Si 1.92 6.59 28.80", "Si 1.92 2.26 29.95", "Si 0.00 3.56 30.35", "Si 1.92 7.52 30.90", "Si 1.92 0.40 31.36"]}, "notes_on_the_results": {"doubts": ["In r²SCAN, HSE06 and PBEsol the cleaved cell is spin-polarised."]}, "run_times": ["search for the boundary's low forms, on Tersoff's potential for silicon (in LAMMPS) and the learned potential PET-MAD: 457 s on 16 vCPUs (AMD EPYC).", "search for the boundary's low forms, on Kumagai's potential for silicon (in LAMMPS) and the learned potential PET-MAD: 433 s on 16 vCPUs (AMD EPYC).", "r²SCAN relaxation of the bulk, in our DFT code (2 atoms): 4 s on 16 vCPUs (AMD EPYC).", "r²SCAN relaxation of one form of the boundary, with single points of it and of the perfect crystal, in our DFT code (52 atoms): 32 s on 8 vCPUs (AMD EPYC).", "search for the boundary's lowest vacancy and self-interstitial, on the search's potentials (156 atoms): 79 s on 16 vCPUs (AMD EPYC).", "r²SCAN relaxation of the boundary's supercell, in our DFT code, 2 runs (156 atoms): 16 to 22 s each on 16 vCPUs (AMD EPYC).", "search for the weakest cut, on the learned potential PET-MAD (52 atoms): 63 s on 16 vCPUs (AMD EPYC).", "r²SCAN relaxation and single point of the cleaved cell, in our DFT code, 2 runs (52 atoms): 165 to 169 s each on 16 vCPUs (AMD EPYC).", "r²SCAN single points of the bicrystal and the perfect crystal, in our DFT code (52 atoms): 46 s on 16 vCPUs (AMD EPYC).", "HSE06 relaxation of the bulk, in our DFT code (2 atoms): 17 s on 16 vCPUs (AMD EPYC).", "HSE06 single points of the bicrystal and the perfect crystal, in our DFT code (52 atoms): 26 s on one H200.", "HSE06 single point of the cleaved cell, in our DFT code (52 atoms): 24 s on one H200.", "PBEsol relaxation of the bulk, in our DFT code (2 atoms): 4 s on 16 vCPUs (AMD EPYC).", "PBEsol single points of the bicrystal and the perfect crystal, in our DFT code (52 atoms): 64 s on 8 vCPUs (AMD EPYC).", "PBEsol single point of the cleaved cell, in our DFT code (52 atoms): 70 s on 16 vCPUs (AMD EPYC).", "r²SCAN and RPA single points of the bicrystal and the perfect crystal, in our DFT code, in which at least one calculation stopped for want of memory, 2 runs (52 atoms): 1,855 to 3,382 s each on 32 vCPUs (AMD EPYC, Intel Xeon)."]}